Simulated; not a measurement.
{"property": "segregation of a dopant, solute or vacancy to a planar fault", "host": "GaAs", "host_structure": "zinc-blende", "fault": "coherent twin boundary on (1 1 1)", "guest": "Sc on a site of Ga, neutral", "series": ["Guests on sites of Ga at the coherent twin boundary on (1 1 1) in zinc-blende GaAs"], "definition": "A segregation energy is that of the cell with the guest at a site, less that with it at the reference, 7.8 Å from the fault's middle. A negative one means that the fault binds the guest. The twin is a rotated one, which keeps the crystal's polarity. The record is for this charge alone, which needn't be the stable one.", "method": "r²SCAN in VASP 6.6.1, with plane waves and PAW, in a fixed periodic cell of 240 sites, in which the faults lie 16 Å apart and the guest 13.9 Å from its images. The learned potential PET-MAD, which knows no charge, relaxed 20 starts, with the guest or its neighbours pushed off each site. r²SCAN relaxed every atom, from each ideal site, shaken and without symmetry. It took the PAW files As, Ga and Sc_sv, and our own optimiser moved the atoms. Any Bader charges are critic2's, on VASP's grid, and any moments are within the PAW spheres. The plane waves had a cutoff of 350 eV, with Gaussian smearing of 0.01 eV, and energies are taken to zero width. The k-mesh was 2×2×1, shifted off Γ. Each final structure was run with and without spin, unless it had closed shells and a gap of over 0.4 eV, and the lower state kept. HSE06 and PBEsol repeated the main sites as single points on r²SCAN's structures, at 350 and 350 eV. The structures were scaled by 1.002 for PBEsol, which brings the pure host to that functional's own volume. HSE06 began from r²SCAN's spin, at the one k-point (¼, ¼, ¼) and with a coarser grid for the orbitals, and its energies add r²SCAN's change from those to its own mesh and grid. There is no spin–orbit coupling, and no vibration or temperature. Neighbours are listed out to 3.00 Å, or to 1.22 times the nearest one's distance if that is more. The clean fault's and the perfect crystal's values are from smaller cells, with their own meshes and cutoffs.", "known_errors": "No segregation energy has been checked against a measurement. Wider or longer cells moved ten guests' energies by 0.003 eV (3%) on average, and at most by 0.019. A search with about three times the starts, and harder shakes, changed one of 32 cases drawn at random by over 0.01 eV: an interstitial H, by 0.08. None of those guests had a lone pair. Any checks and tests that are quoted were made in another program, our DFT code, on like cells. On 33 cases in semiconductors, the two programs' segregation energies differed on average by 0.005 eV (2%) in r²SCAN and 0.004 (2%) in HSE06, and at most by 0.04 of 1.5 eV.", "segregation_energy_on_the_site_nearest_the_fault's_middle_eV": {"r2SCAN": -0.059, "HSE06": -0.053, "PBEsol": -0.062}, "agreement": "The methods agree on the sign. They span 0.009, or 16% of their mean size.", "lowest_site_near_the_fault": {"height_ang": 2.05, "segregation_energy_eV": {"r2SCAN": -0.064, "HSE06": -0.058, "PBEsol": -0.06}}, "sites": [{"height_ang": -1.23, "segregation_energy_eV": {"r2SCAN": -0.059, "HSE06": -0.053, "PBEsol": -0.062}, "r2SCAN": {"without_the_guest": {"stacking": "hexagonal", "neighbours_ang": "3 As at 2.458, 1 As at 2.469"}, "neighbours_ang": "4 As at 2.595", "move_off_the_site_ang": 0.02, "bader_charge_e": 1.6, "gap_on_a_mesh_that_misses_the_band_edges_eV": 1.75}}, {"height_ang": 2.05, "segregation_energy_eV": {"r2SCAN": -0.064, "HSE06": -0.058, "PBEsol": -0.06}, "r2SCAN": {"without_the_guest": {"stacking": "cubic", "neighbours_ang": "4 As at 2.455"}, "neighbours_ang": "3 As at 2.596, 1 As at 2.610", "move_off_the_site_ang": 0.06, "bader_charge_e": 1.6, "gap_on_a_mesh_that_misses_the_band_edges_eV": 1.69}}, {"height_ang": -4.51, "segregation_energy_eV": {"r2SCAN": -0.005}, "r2SCAN": {"without_the_guest": {"stacking": "cubic", "neighbours_ang": "4 As at 2.456"}, "neighbours_ang": "4 As at 2.592", "move_off_the_site_ang": 0.0, "bader_charge_e": 1.6, "gap_on_a_mesh_that_misses_the_band_edges_eV": 1.76}}, {"height_ang": 5.33, "segregation_energy_eV": {"r2SCAN": 0.002}, "r2SCAN": {"without_the_guest": {"stacking": "cubic", "neighbours_ang": "4 As at 2.456"}, "neighbours_ang": "4 As at 2.593", "move_off_the_site_ang": 0.0, "bader_charge_e": 1.6, "gap_on_a_mesh_that_misses_the_band_edges_eV": 1.75}}, {"height_ang": -7.79, "role": "the reference", "stands_at_eV": 0.0, "r2SCAN": {"without_the_guest": {"stacking": "cubic", "neighbours_ang": "4 As at 2.456"}, "neighbours_ang": "4 As at 2.594", "move_off_the_site_ang": 0.01, "bader_charge_e": 1.6, "gap_on_a_mesh_that_misses_the_band_edges_eV": 1.76}}], "change_in_the_fault's_energy_for_each_percent_of_those_sites_mJ_per_m2": {"about": "It's an estimate for dilute guests spread at random, with no segregation. One part sums the energies on the 3 atomic planes of Ga nearest the fault, and is uncertain by about 0.2, from the reference alone. The other is from the fault's own stress, as each per cent changes the lattice by +0.088%, taken as alike along all axes.", "r2SCAN": -1.2, "its_parts": {"from_the_sites": -1.5, "from_the_lattice": 0.3}}, "relaxation_volume_at_the_reference_from_the_cell's_pressure_r2SCAN_ang3": 12.0, "clean_fault_r2SCAN": {"energy_mJ_per_m2": 24.1, "expansion_along_the_normal_ang": 0.014, "volume_for_each_site_ang3": 22.83}, "perfect_crystal_r2SCAN": {"space_group": "F-43m (216)", "unstrained_cell_to_which_the_indices_refer": {"a_ang": 5.672, "b_ang": 5.672, "c_ang": 5.672, "alpha": 90.0, "beta": 90.0, "gamma": 90.0}, "bulk_modulus_at_fixed_shape_and_sites_GPa": 74, "unstrained_gap_on_its_own_denser_mesh_eV": 0.98}, "structures_r2SCAN": {"about": "The atoms are those nearest the guest, in Å from it, with z along the fault's normal.", "cell_ang": [[12.032, -6.947, 0.0], [0.0, 13.893, 0.0], [0.0, 0.0, 32.775]], "at_a_height_of_-1.23_ang": ["Sc 0.000 0.000 0.000", "As -0.002 -0.001 2.592", "As 2.111 1.218 -0.891", "As -2.112 1.218 -0.892", "As 0.000 -2.438 -0.891", "Ga 2.033 3.502 -0.022", "Ga 4.050 0.009 -0.022", "Ga -2.018 -3.513 -0.023", "Ga 2.016 -3.514 -0.022", "Ga -4.051 0.009 -0.023", "Ga -2.035 3.502 -0.022", "Ga 2.023 1.168 3.316", "Ga -0.002 -2.340 3.316", "Ga -2.028 1.168 3.315", "Ga 2.033 1.173 -3.334", "Ga -2.034 1.173 -3.334", "Ga -0.001 -2.348 -3.334"], "at_the_reference": ["Sc 0.000 0.000 0.000", "As 2.115 1.221 -0.873", "As 0.000 -2.441 -0.873", "As -2.114 1.220 -0.874", "As 0.000 0.000 2.595", "Ga -2.019 -3.511 -0.008", "Ga -4.050 0.006 -0.008", "Ga -2.031 3.504 -0.008", "Ga 2.031 3.504 -0.008", "Ga 4.051 0.006 -0.008", "Ga 2.020 -3.511 -0.008", "Ga -2.022 -1.168 3.314", "Ga 2.023 -1.168 3.314", "Ga 0.000 2.336 3.315", "Ga 2.033 1.174 -3.316", "Ga 0.001 -2.347 -3.317", "Ga -2.032 1.174 -3.317"]}, "run_times": ["r²SCAN relaxation of the perfect crystal, in VASP (2 atoms): 119 s on 16 vCPUs (AMD EPYC).", "r²SCAN relaxation of a fault, with single points of it and of the perfect crystal, in VASP (20 atoms): 1,407 s on 32 vCPUs (AMD EPYC).", "a search of a guest's sites and forms on the learned potential PET-MAD (240 atoms): 116 s on 16 vCPUs (AMD EPYC).", "r²SCAN runs of the wide cell without a guest, in VASP, 2 runs (240 atoms): 825 to 3,618 s each on 32 vCPUs (AMD EPYC).", "r²SCAN relaxation and single point of a guest at one site, in VASP, 5 runs (240 atoms): 2,292 to 4,182 s each on 32 vCPUs (AMD EPYC).", "HSE06 single points on r²SCAN's structures, in VASP, 3 runs (240 atoms): 5,792 to 8,132 s each on 32 vCPUs (AMD EPYC, Intel Xeon).", "PBEsol search for the perfect crystal's volume, in VASP (2 atoms): 22 s on 16 vCPUs (Intel Xeon).", "PBEsol single points on r²SCAN's structures, in VASP, 3 runs (240 atoms): 430 to 440 s each on 32 vCPUs (AMD EPYC)."]}